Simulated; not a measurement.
{"reaction": "GeH4 + Al(N(CH3)2)3 → GeH3N(CH3)2 + AlH(N(CH3)2)2", "what": "Exchange of ligands in the gas: H on Ge changes places with N(CH3)2 on the Al of Al(N(CH3)2)3.", "about": "One reaction of two uncharged molecules in the gas. The first is a precursor for atomic layer or chemical vapour deposition, a fragment of one or the product of its earlier exchanges, and the other a co-reactant, etchant, by-product or radical that it may meet. Such reactions run where doses overlap, and are only analogues of those on a surface. The reaction was listed by rule, so the same pair may react faster in another way, and its molecules may never have been made. Each is taken as a monomer, though some, such as BH3 and many of Al's, dimerise. Formulas show which atoms are joined, and no multiple bonds.", "method": {"program": "PySCF 2.15.1, in Gaussian basis sets with density fitting. Elements beyond Kr have scalar-relativistic core potentials, and lighter ones no relativity.", "search": "The learned potential OrbMol-v2 searched each molecule's shapes, conformers and spins. It sought the path from random guesses with the bonds half made, and by drawing the free molecules together, and followed each saddle down on both sides. Isomers of one complex are taken to interconvert freely.", "structures": "The lowest few forms of each molecule and the lowest path's saddles were relaxed in ωB97X-D3(BJ), in def2-TZVP with def2-SVP on C and H. So were that path's intermediates, and the reactants' complex and the deepest one where the potential binds them by over 34 kJ/mol, in one whole spin. That functional also gave the harmonic vibrations (by finite differences), the dipoles, the Mayer bond orders and the Hirshfeld charges, whose free atoms are spherical, spin-restricted Hartree–Fock ones.", "energies": "Single points on those structures in def2-TZVPD, with no counterpoise correction. ωB97M-V is the main method, and each molecule has the spin that is lowest in it. Open shells are unrestricted, and so is a singlet saddle, pair's complex or molecule with a partly filled d shell, where ωB97X-D3(BJ) finds that lower. Those states were tested for stability only in that functional, from which the others start. The d⁰ molecules of Cr, Ru and Os were tested too, unless a doubt says otherwise, but are taken as open shells only where all four functionals prefer that by 8 kJ/mol or more, since exact exchange favours it. Other singlet molecules are restricted and untested. r²SCAN has no exact exchange, and usually puts barriers too low. Spin–orbit coupling is left out, but for the levels of free O, OH and halogen atoms, which are from separate first-order PBE0 runs in our DFT code.", "thermal_terms": "Ideal gases at 1 bar, of rigid rotors with unscaled harmonic vibrations, each in one conformer. The entropy of modes under about 100 cm⁻¹ is damped by Grimme's formula. All the methods share these terms.", "rates": "Transition-state theory from the free reactants over each saddle, with Eckart's tunnelling. That is in series with their meeting, as hard spheres 5 Å across, and with the products' parting, by detailed balance with such a meeting (or for a single product, with its falling apart at kT/h). They're forward rates, in the limit of high pressure, with any complex in a steady state. An error of 10 kJ/mol changes one eightfold at 300 °C. The shared entropies' error can be tenfold too, and isn't in the spread."}, "known_errors": ["Against measurements on small molecules, ωB97M-V missed three of our five marks. Its reaction enthalpies are off by 7 kJ/mol on average (8%) in 27 cases with no transition metal, which passed, and by 20 (24%) in 14 with one, which missed. Its 16 rates of abstraction are off threefold on average, which passed. Its 12 other rates are off twentyfold, and their changes between like cases by 106%, which missed. The worst are its only two of transition metals: Ti(NMe2)4 with NH3 is ten million times too slow, for no known reason, and Fe(CO)4 with H2, which changes spin, 20,000 times too fast. Its 20 activation energies are off by 7 kJ/mol (42%), which missed. In that order CCSD(T), which lacks that Ti case, is off by 6%, 16%, elevenfold, eightfold and 21%. Four more cases have no calculated rate. Nearly all the rates are of silanes and germanes, and none is of Mo, W, Ru, Rh or Ir, nor of an exchange between centres, a silylation, an addition to an oxo or a transfer of O.", "In 47 random cases with a rate, most of them small, a separate search from other random starts gave one over ten times higher in 1 (2%), by 300,000 times, and over ten times lower in 2.", "DFT refines only the potential's lowest saddle for a stage, unless that fails. "], "molecules": {"GeH4": {"spin": "singlet", "reacting_bonds": ["Ge–H 1.53 Å, order 0.96"], "charges_e": ["Ge +0.24"], "dipole_D": 0.0, "symmetry_number": 12}, "Al(N(CH3)2)3": {"spin": "singlet", "reacting_bonds": ["Al–N 1.78 Å, order 1.11"], "charges_e": ["Al +0.58"], "dipole_D": 0.0, "symmetry_number": 6}, "GeH3N(CH3)2": {"spin": "singlet", "reacting_bonds": ["Ge–N 1.84 Å, order 1.00"], "charges_e": ["Ge +0.33"], "dipole_D": 0.6, "symmetry_number": 1}, "AlH(N(CH3)2)2": {"spin": "singlet", "reacting_bonds": ["Al–H 1.58 Å, order 0.98"], "charges_e": ["Al +0.53"], "dipole_D": 0.94, "symmetry_number": 2}}, "reaction_enthalpy_at_298_K_kJ_mol": {"ωB97M-V": 78.0, "PW6B95-D3(BJ)": 80.0, "PBE0-D3(BJ)": 76.6, "r²SCAN-D4": 80.9, "range": "4.3 kJ/mol, 5% of their mean size", "signs": "agree"}, "of_which_zero_point_kJ_mol": 0.3, "reaction_entropy_at_298_K_J_mol_K": 43.9, "ωB97M-V_reaction_free_energy_at_1_bar_kJ_mol": {"100 °C": 61.2, "200 °C": 56.2, "300 °C": 51.1, "400 °C": 45.9}, "paths": [{"whole_spin": "singlet", "tries": 208, "path": "The lowest found. A lower one may exist.", "stages": [{"saddle_between": "the reactants' complex and the products' complex, by descents on the potential, whose saddle is like this one", "imaginary_mode_cm-1": "237i", "enthalpy_over_the_free_reactants_at_298_K_kJ_mol": {"ωB97M-V": 51.3, "PW6B95-D3(BJ)": 46.1, "PBE0-D3(BJ)": 40.5, "r²SCAN-D4": 43.9, "range": "10.8 kJ/mol, 24% of their mean size", "signs": "agree"}, "of_which_zero_point_kJ_mol": 7.1, "entropy_at_298_K_J_mol_K": -154.4, "parting": ["Ge–H 1.76 Å, order 0.49", "Al–N 1.91 Å, order 0.73"], "forming": ["Ge–N 2.14 Å, order 0.45", "Al–H 1.76 Å, order 0.46"], "other_bonds_between_the_two": ["Ge–Al 2.82 Å, order 0.24"], "charge_on_the_first_reactants_atoms_e": -0.01, "structure_Å": "Ge 0.00 0.00 0.00; H 1.32 0.80 -0.26; H 1.07 -1.09 0.88; H -0.76 0.75 1.10; H -0.69 0.10 -1.40; Al 0.04 -2.30 1.64; C 2.10 -4.02 0.57; H 2.96 -4.45 1.11; H 1.88 -4.70 -0.28; H 2.43 -3.06 0.14; N 0.95 -3.83 1.42; C 0.51 -5.07 2.03; H 0.23 -5.83 1.27; H -0.37 -4.90 2.67; H 1.29 -5.53 2.67; C -2.56 -1.56 0.33; H -3.13 -2.50 0.35; H -2.79 -1.00 1.25; H -2.91 -0.96 -0.53; N -1.13 -1.81 0.22; C -0.85 -2.62 -0.98; H 0.23 -2.76 -1.11; H -1.25 -2.12 -1.88; H -1.31 -3.62 -0.89; C 0.16 -2.54 4.43; H -0.57 -3.08 5.07; H 0.91 -3.26 4.09; H 0.67 -1.80 5.07; N -0.49 -1.90 3.30; C -1.42 -0.89 3.73; H -2.27 -1.31 4.30; H -0.93 -0.14 4.39; H -1.84 -0.33 2.88"}], "lowest_complexes_found": [{"what": "the products' complex", "enthalpy_over_the_free_reactants_at_298_K_kJ_mol": {"ωB97M-V": -28.8, "PW6B95-D3(BJ)": -24.7, "PBE0-D3(BJ)": -27.8, "r²SCAN-D4": -22.6, "range": "6.2 kJ/mol, 24% of their mean size", "signs": "agree"}, "entropy_at_298_K_J_mol_K": -154.6, "parting": ["Ge–H 3.54 Å, order 0.00", "Al–N 2.03 Å, order 0.52"], "forming": ["Ge–N 1.92 Å, order 0.79", "Al–H 1.60 Å, order 1.00"], "other_bonds_between_the_two": ["Ge–N 2.80 Å, order 0.13"], "charge_on_the_first_reactants_atoms_e": -0.01}]}], "rates": {"°C": [100, 200, 300, 400], "log10_rate_constant_cm3_per_molecule_and_s": {"ωB97M-V": [-21.7, -20.0, -18.9, -18.0], "PW6B95-D3(BJ)": [-20.9, -19.4, -18.4, -17.6], "PBE0-D3(BJ)": [-20.2, -18.8, -17.9, -17.2], "r²SCAN-D4": [-20.6, -19.2, -18.2, -17.5], "range": [1.5, 1.2, 1.0, 0.8]}, "ωB97M-V_log10_chance_per_collision": [-12.2, -10.5, -9.4, -8.7], "ωB97M-V_limited_at_300_°C_by": "a saddle", "ωB97M-V_tunnelling_factor_at_the_highest_saddle": [1.0, 1.0, 1.0, 1.0]}, "run_times": ["search over shapes, conformers and spins, with the learned potential OrbMol-v2, 3 runs (5 to 20 atoms): 10 to 103 s each on 4 vCPUs (AMD EPYC, Intel Xeon).", "ωB97X-D3(BJ) relaxations and vibrations, and single points in four functionals, in PySCF (5 atoms): 24 s on 4 vCPUs (AMD EPYC).", "search over shapes, conformers and spins, with the learned potential OrbMol-v2 (28 atoms): 123 s on 16 vCPUs (AMD EPYC).", "ωB97X-D3(BJ) relaxations and vibrations, and single points in four functionals, in PySCF (28 atoms): 1,302 s on 16 vCPUs (AMD EPYC).", "ωB97X-D3(BJ) relaxations and vibrations, and single points in four functionals, in PySCF, 2 runs (13 to 20 atoms): 267 to 1,255 s each on 8 vCPUs (Intel Xeon).", "search for a reaction's path, with the learned potential OrbMol-v2, 2 runs (33 atoms): 2,157 to 2,611 s each on 16 vCPUs (AMD EPYC).", "ωB97X-D3(BJ) saddle search and vibrations, and single points in four functionals, in PySCF (33 atoms): 4,144 s on 16 vCPUs (AMD EPYC).", "ωB97X-D3(BJ) relaxation of a complex, its vibrations, and single points in four functionals, in PySCF (33 atoms): 4,240 s on 16 vCPUs (AMD EPYC)."]}